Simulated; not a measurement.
{"step": "Al(C2H5)2F* → Al(C2H5)2* + F*", "face": "NiAl(110)", "method": "r²SCAN+rVV10 single points in two plane-wave PAW programs, our DFT code and VASP 6.6.1 (at 600 eV, mostly on its GW or hard potentials, with real-space projectors and from a rough start in RPBE), on a saddle and the minima on its two sides, as rev-vdW-DF2 made them from a learned potential's path. They share the slab of 64 atoms, the k-mesh and the smearing. Both values are without spin, so that they can be compared. rev-vdW-DF2 found no moment at the saddle, though r²SCAN may have a lower, magnetic state. The minima needn't be the lowest states of the reactants and products, and a star marks what is adsorbed. This tests the programs, and says nothing of the functional's own error.", "bonded": {"before": "Al to 2 Al and 1 Ni; F to 1 Al", "top": "Al to 2 Al and 2 Ni; F to 1 Al", "after": "Al to 2 Al and 2 Ni; F to 1 Al"}, "top_above_the_minimum_before_it_eV": {"our DFT code": 0.563, "VASP": 0.565, "difference": "0.002 eV, 0.4% of their mean size"}, "top_above_the_minimum_after_it_eV": {"our DFT code": 0.011, "VASP": 0.012, "difference": "0.001 eV, of values near zero"}, "run_times": ["r²SCAN+rVV10 single point on a slab in our DFT code, with a search for lower electronic states, 3 runs (80 atoms): 91 to 179 s each on 16 vCPUs (AMD EPYC)."]}